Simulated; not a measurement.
{"property": "local vibrational modes of a defect", "host": "α-quartz SiO₂", "formula": "SiO2", "defect": "an interstitial N", "symbol": "N_i", "charge": "-1", "space_group_of_the_host": "P3_221", "series": ["Local modes of an interstitial atom in α-quartz SiO₂", "Local modes of N_i in α-quartz SiO₂, by charge", "Local modes of N_i(-1) across hosts"], "method": "Every value is calculated by DFT, and not measured, in the plane-wave PAW program VASP 6.6.1, and is in the meta-GGA r²SCAN unless it's under another method's name. The cell has 72 sites, on the lattice of r²SCAN in our DFT code, with one mean-value k-point, a cutoff of 500 eV and the PAW files N_GW_new, O_GW_new and Si. Its charge has a uniform background, and its forces no correction for that. Each run began with a rough one in PBEsol, from neutral atoms, whose mismatch in charge can set off a BRMIX warning there. The form and spin that it starts from were the lowest at this charge in HSE06, in a search of many sites, shapes and spins in our DFT code, in which this charge is stable for some Fermi levels. That leaves out states whose carrier spreads into the host's bands. Such a search misses a lower form in about 4% of cases. r²SCAN relaxed that start, and moved the light atom (N#1) by ±0.02 Å along three axes. The other force constants began as the perfect supercell's in r²SCAN, with guessed springs for new bonds. Those that a local mode needs were then calculated, by further moves along it, until at least 95% of it lay along calculated moves. That analysis is by our own code. To compare methods, the screened hybrid HSE06 and the GGAs PBEsol and RPBE were each set to relax the defect in that cell, and to move it there along the highest of those modes, up to three (only the highest of a degenerate set), allowing for a small change in their shape. All keep that one lattice. Each method's own would change its values. There is no dispersion term, spin–orbit coupling, temperature or zero-point expansion of the lattice.", "lab_check": "For modes of heavier atoms, r²SCAN passed a check against 45 measured lines in semiconductors, with none in an oxide. It found no mode for one. Its harmonic values of the rest were 2.0% off on average and 9% at worst, and its changes between defects in one host were 8% off, with the right sign in 269 of the 270 that were over 3%. HSE06 was about 2% off, and PBEsol and RPBE 3 to 4% too low. Over both H and heavier atoms, 45 isotope shifts were 4.6% off. Most of the measured lines were read in abstracts, reviews and tables, and no mode in a gap of the host's bands was among them.", "known_error": "In 95 defects in oxides, nitrides and other crystals with wide gaps, a cell of about twice this size changed local modes by 0.5% on average and 2.6% at most, but for one that relaxed otherwise. A 2×2×2 k-mesh changed those of about 120 defects by 0.2% on average and 3% at most. Harder PAW files at 950 eV changed 115 defects' modes by 0.5% on average and 7% at most. Moving every atom changed three defects' by at most 0.2%. A mode near a band's edge can count as local in one cell and not in another, and one can be missed if it's weakly localised, above all in a gap, or if it lies mostly on a displaced neighbour. Under 1,000 cm⁻¹ HSE06's values, which come from its forces, are now and then rough. ", "definitions": "A local mode here lies outside the perfect crystal's phonon bands (over 1% above their top, or in a gap and 2.5% clear of them), and has at least 30% of its kinetic energy on the light atoms and their neighbours. The defect's other atoms may have modes of their own, which are given apart, and only where they were calculated and lie over 2% above the bands. The point group is that of the atoms within about 3 Å of the defect, to 0.05 Å. Modes that it makes degenerate are given as one, at their mean, since the cell's shape and its k-points can split them, and can lower the point group too. Wavenumbers are harmonic unless they're called anharmonic, and are for each element's commonest isotope. Whether a mode shows in infrared absorption or Raman scattering isn't calculated. A light atom's force constants and own wavenumbers are with every other atom held, along its three principal axes, and aren't lines of a spectrum. Its quartiles are those of the wavenumbers among which its kinetic energy along that axis is shared once all atoms move. Inside the host's bands these are rough, since they rest mostly on the perfect crystal's force constants, and are no sharp lines. A small v is a vacancy.", "structure_in_r²SCAN": {"shape": "One N lies 0.30 Å from a 2-fold site of O, with 1 O at 1.46 Å and 2 Si at 1.70 to 1.71 Å. One O lies between the sites, with 1 N at 1.46 Å, 1 Si at 1.84 Å and 1 O at 2.29 Å. Those two atoms are 1.46 Å apart.", "point_group": "C1", "atoms_Å": {"N#1": "0.000 0.000 0.000", "O#2": "0.499 1.284 -0.471", "Si#3": "0.928 -0.517 1.323", "Si#4": "-1.611 -0.306 -0.470"}, "largest_force_left_eV/Å": 0.009}, "electrons_in_r²SCAN": {"net_spin_μB": 0, "least_gap_within_one_spin_at_the_k_point_eV": 4.71, "energies_of_other_net_spins_above_it_unrelaxed_eV": {"2 μB": 4.5}}, "top_of_the_host's_phonon_bands_in_r²SCAN": "1226 cm⁻¹, from the force constants of a perfect cell of 144 sites. Those lack the long-range field of the longest longitudinal optical waves, which may lie higher, or in a gap. Without that field a gap among the optical bands can also close, and a mode in it then isn't listed.", "local_modes": [{"r²SCAN_wavenumber_cm⁻¹": 989, "degeneracy": 1, "lies": "in the gap between the host's phonon bands, from 861 to 1062 cm⁻¹", "motion": "It mainly stretches O#2–N#1.", "shares_of_its_kinetic_energy": {"N#1": 0.52, "O#2": 0.38, "Si#3": 0.03}, "moves_for_a_longest_of_1": {"N#1": "-0.31 -0.83 0.47", "O#2": "0.34 0.65 -0.33", "Si#3": "-0.06 0.08 -0.15", "Si#4": "0.11 0.05 0.01"}, "changes_of_bonds_with_those_moves": {"N#1–O#2": 1.78, "N#1–Si#3": -0.62, "N#1–Si#4": -0.43}, "direction_of_N#1's_move": "62° from the c axis", "isotopes_in_r²SCAN": [{"change": "¹⁵N in place of ¹⁴N at N#1", "wavenumber_cm⁻¹": 972, "shift_cm⁻¹": -17.0}, {"change": "¹⁸O in place of ¹⁶O at O#2", "wavenumber_cm⁻¹": 969, "shift_cm⁻¹": -20.5}], "by_method_cm⁻¹": {"r²SCAN": 989, "HSE06": 1067, "PBEsol": 997, "RPBE": 959, "r²SCAN with harder PAW files at 950 eV": 993}, "methods'_range_as_%_of_their_mean": 10.7}], "light_atoms_in_r²SCAN": [{"atom": "N#1", "neighbours_Å": {"O#2": 1.456, "Si#3": 1.697, "Si#4": 1.706}, "principal_axes": [{"axis": "0.82 -0.04 0.58", "force_constant_eV/Å²": 51.0, "own_wavenumber_cm⁻¹": 995, "quartiles_cm⁻¹": [1060, 1080, 1100]}, {"axis": "-0.36 -0.82 0.45", "force_constant_eV/Å²": 32.0, "own_wavenumber_cm⁻¹": 788, "quartiles_cm⁻¹": [490, 990, 990]}, {"axis": "0.45 -0.57 -0.68", "force_constant_eV/Å²": 6.78, "own_wavenumber_cm⁻¹": 363, "quartiles_cm⁻¹": [210, 350, 430]}]}], "bonds_by_method_Å": {"N#1–O#2": {"r²SCAN": 1.456, "HSE06": 1.429, "PBEsol": 1.441, "RPBE": 1.462, "r²SCAN with harder PAW files at 950 eV": 1.454}}, "host_crystal": {"primitive_cell_Å": ["4.9192 0.0000 0.0000", "-2.4596 4.2602 0.0000", "0.0000 0.0000 5.4160"], "supercell_matrices": {"72 sites": [[-1, -2, -1], [1, 2, -1], [2, 0, -1]]}}, "run_times": ["r²SCAN relaxation, force constants and local modes, in VASP, in the small cell (73 atoms): 1,188 s on 16 vCPUs (AMD EPYC).", "HSE06 relaxation and displacements, in VASP, in the small cell (73 atoms): 2,093 s on 16 vCPUs (AMD EPYC).", "PBEsol relaxation and displacements, in VASP, in the small cell (73 atoms): 270 s on 16 vCPUs (AMD EPYC).", "RPBE relaxation and displacements, in VASP, in the small cell (73 atoms): 311 s on 16 vCPUs (AMD EPYC).", "r²SCAN relaxation and displacements, in VASP, in the small cell, with harder PAW files at 950 eV (73 atoms): 5,545 s on 16 vCPUs (AMD EPYC).", "r²SCAN single point at another spin, in VASP, in the small cell (73 atoms): 138 s on 16 vCPUs (AMD EPYC)."]}